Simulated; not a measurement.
{"material": "Pm-3m TbZn(110) on P-3m1 CaZn₂P₂(0001)", "family": "metals on semiconductors and insulators", "design": {"substrate": "CaZn2P2", "film": "TbZn", "fit": 1}, "method": "One abrupt interface between two stoichiometric slabs in vacuum, at 0 K, with the film strained to the substrate. Indices are on the axes of each space group's standard setting. Each crystal was relaxed beforehand in r²SCAN+rVV10 in VASP. The learned potential PET-MAD ranked its faces and endings, and with D3 chose the arrangement, and but for magnetic metals and some other magnets set the film's thinning and inner displacements and each slab's far face, which DFT holds as they are. r²SCAN+rVV10 in our DFT code (PAW, 480 eV, dipole correction) relaxed up to 6 Å on each side of the interface, and the same atoms of each slab alone, for up to three pairs of endings. The values are those of the pair with the highest work of separation less the cost of its two cuts, which is the potential's less what the bare slabs gain in DFT. Band edges are those of the unstrained bulk crystals in HSE06, plus any spin–orbit shift from r²SCAN in VASP, lined up by the atoms' potentials in each slab's middle, and followed to the interface along any field there.", "check_against_measurements": {"summary": "The barriers were compared with published measurements on 249 pairs, whatever face was measured and with a pair's two barriers related by its measured gap, and were 0.45 eV off for electrons and 0.53 for holes (root mean square), with the largest misses on wide gaps. Their differences between two substrates under one metal beat predicting none, though for electrons only narrowly without the gaps of over 5 eV, but those between two metals on one substrate didn't: they were 0.44 eV off against 0.38, though 70% of those measured at 0.2 eV or more had the right sign. The works were compared with those of 62 pairs, mostly from liquid drops on ceramics or glass and then raised by 28% (the median by which the solid metals' calculated surface energies exceed their liquids' measured surface tensions), and were 0.76 J/m² too high on average, most of all on nitrides, SiC and diamond, and their differences were worse than predicting none (1.04 against 0.54 J/m²). The dipole is unchecked. Where two metals' barriers were calculated to differ by 0.65 eV or more, the measured difference was typically a third of that, so a ranking of metals is the calculation's, and may not hold in real contacts. The 25 electron barriers that were calculated at 0.6 eV or less, with 1.5 eV or more for holes, were 0.5 eV too low on average. About a fifth of the library was added after this comparison: most of its magnets, ordered alloys and semimetals, every crystal of over 24 atoms, and those with Pr, Nd or a noble gas. Eleven electron barriers with those metals, seven of them Cr's, were then 0.77 eV off, or 0.43 without Cr on BN, which was 2.2 eV too low. Three more were stopped unfinished.", "properties": {"electron barrier": {"bar": "missed, with an error in a change of substrate of 0.63 eV, against a bar of 0.40 and 1.31 for predicting no change", "least_change_taken_as_resolved": "0.65 eV"}, "hole barrier": {"bar": "missed, with an error in a change of substrate of 0.80 eV, against a bar of 0.40 and 1.71 for predicting no change", "least_change_taken_as_resolved": "0.8 eV"}}, "failed": {"a barrier's change between two metals on one substrate": "an error of 0.44 eV, against a bar of 0.40 and 0.38 for predicting no change", "work of separation": "an error in a change of 1.04 J/m², against a bar of 0.45 and 0.54 for predicting no change"}}, "known_limit": "Against measurements of liquid metals on crystals with a gap, this method's works of separation did worse than predicting no change. They are those of ideal, clean faces, and can be many times the measured ones, above all on diamond, SiC and nitrides. Where our DFT code holds a lanthanide's 4f shell in the core, it uses pslibrary's PAW files with an added f projector. That projector was set by agreement with VASP, so a repeat in VASP isn't wholly independent.", "warnings": ["The 4f electrons of Tb are held in the core, as for a trivalent atom, by pslibrary's PAW files with an added f projector that was set by agreement with VASP.", "Nothing tests how far the two crystals would react in time, or whether this interface could be grown. Other faces, endings or oxygen contents can give very different values."], "substrate": {"formula": "CaZn2P2", "space_group": "P-3m1", "lattice_lengths_A": [4.004, 4.004, 6.79], "face": "(0001)", "cells_in_the_ending": 1, "outer_planes_before_relaxing": "Zn, P at 0.7 Å, Ca at 2.5 Å", "on_the_relaxed_bare_face": "each element's outermost atom lies at a depth of 0.0 Å for Zn, 0.4 Å for P and 2.3 Å for Ca", "hse06_gap_eV": 1.5, "r2scan_rvv10_gap_without_spin_orbit_coupling_eV": 1.08, "spin_orbit_coupling_included": true, "bare_ionisation_energy_eV": 4.83, "bare_electron_affinity_eV": 3.34}, "film": {"formula": "TbZn", "space_group": "Pm-3m", "lattice_lengths_A": [3.546, 3.546, 3.546], "face": "(110)", "cells_in_the_ending": 1, "outer_planes_before_relaxing": "TbZn, TbZn at 2.5 Å", "on_the_relaxed_bare_face": "each element's outermost atom lies at a depth of 0.0 Å for Tb and 0.1 Å for Zn", "note": "The lattice lengths are the unstrained crystal's, and the bare levels the strained film's.", "bare_work_function_eV": 3.68}, "fit": "4 cells of TbZn(110) on 5 of CaZn₂P₂(0001), with [001] along [1-100], in 69.4 Å² and 140 atoms; the film is strained by −0.2% and −2.2% in the plane and +1.1% along its normal", "values": {"electron_barrier_eV": 0.97, "hole_barrier_eV": 0.52, "work_of_separation_J_per_m2": 1.85, "shortest_distance_across_A": 2.5, "interface_dipole_eV": -0.63}, "standard_errors": {}, "definitions": {"electron_barrier_eV": "The substrate's conduction edge less the Fermi level.", "hole_barrier_eV": "The Fermi level less the substrate's valence edge.", "work_of_separation_J_per_m2": "The energy to part the interface into two relaxed slabs, with the film still strained.", "shortest_distance_across_A": "The shortest distance between an atom of the substrate and one of the film.", "interface_dipole_eV": "How far joining raises the film's levels against the substrate's, from where a common vacuum level puts them."}, "search": ["the learned potential PET-MAD, with D3's dispersion, relaxed 32 placings, and has a work of separation of 1.91 J/m² for this one", "CaZn₂P₂ ends, before relaxing and in one cell of its face, in Zn, P at 0.7 Å, Ca at 2.5 Å", "TbZn ends, before relaxing and in one cell of its face, in TbZn, TbZn at 2.5 Å", "the potential has no spin, and was given Y in place of Tb"], "other_endings": [], "bonding": "shortest distance across 2.50 Å (Zn–Zn, the film's atom first); contacts within 1.17 times their covalent radii and 0.7 Å of both atoms' shortest: Zn–Zn 5.8 per nm² at 2.50–2.62 Å, Tb–Zn 11.5 per nm² at 2.83–3.10 Å, Tb–P 8.6 per nm² at 2.89–3.51 Å", "structure": {"cell_A": [[0.0, 6.935, 0.0], [-10.009, -3.467, 0.0], [0.0, 0.0, 51.2]], "symbols": "Zn P Ca P Zn Zn P Ca P Zn Zn P Ca P Zn Zn P Ca P Zn Zn P Ca P Zn Zn P Ca P Zn Zn P Ca P Zn Zn P Ca P Zn Zn P Ca P Zn Zn P Ca P Zn Zn P Ca P Zn Zn P Ca P Zn Zn P Ca P Zn Zn P Ca P Zn Zn P Ca P Zn Zn P Ca P Zn Zn P Ca P Zn Zn P Ca P Zn Zn P Ca P Zn Zn P Ca P Zn Tb Zn Tb Zn Tb Zn Tb Zn Tb Zn Tb Zn Tb Zn Tb Zn Tb Zn Tb Zn Tb Zn Tb Zn Tb Zn Tb Zn Tb Zn Tb Zn Tb Zn Tb Zn Tb Zn Tb Zn", "substrate_atoms": 100, "positions_from_the_learned_potential_A": [[-6.01, 1.16, 6.85], [-8.01, 2.31, 7.2], [-8.01, -0.0, 9.12], [-6.01, 1.16, 10.89], [-8.01, 2.31, 11.58], [-6.01, 1.16, 13.39], [-8.01, 2.31, 14.1], [-8.01, -0.0, 15.88], [-6.01, 1.16, 17.67], [-8.01, 2.31, 18.37], [-6.01, 1.16, 20.18], [-8.01, 2.31, 20.89], [-8.01, -0.0, 22.67], [-6.01, 1.16, 24.46], [-8.01, 2.31, 25.16], [-6.01, 1.16, 26.97], [-8.01, 2.31, 27.67], [-8.06, 0.02, 29.44], [-6.0, 1.24, 31.3], [-8.12, 2.25, 32.14], [-2.0, 1.16, 6.85], [-4.01, 2.31, 7.2], [-4.0, -0.0, 9.12], [-2.0, 1.16, 10.89], [-4.0, 2.31, 11.58], [-2.0, 1.16, 13.39], [-4.0, 2.31, 14.1], [-4.0, -0.0, 15.88], [-2.0, 1.16, 17.67], [-4.0, 2.31, 18.37], [-2.0, 1.16, 20.18], [-4.0, 2.31, 20.89], [-4.0, -0.0, 22.67], [-2.0, 1.16, 24.46], [-4.0, 2.31, 25.16], [-2.0, 1.16, 26.97], [-4.0, 2.31, 27.66], [-3.95, 0.02, 29.44], [-1.92, 1.15, 31.32], [-3.88, 2.25, 32.14], [-4.01, 4.62, 6.85], [-6.01, -1.16, 7.2], [-6.01, 3.47, 9.12], [-4.0, 4.62, 10.89], [-6.01, -1.16, 11.58], [-4.0, 4.62, 13.39], [-6.01, -1.16, 14.1], [-6.01, 3.47, 15.88], [-4.0, 4.62, 17.67], [-6.01, -1.16, 18.37], [-4.0, 4.62, 20.18], [-6.01, -1.16, 20.89], [-6.01, 3.47, 22.67], [-4.0, 4.62, 24.46], [-6.01, -1.16, 25.16], [-4.0, 4.62, 26.97], [-6.01, -1.15, 27.68], [-6.01, 3.45, 29.39], [-4.1, 4.56, 31.25], [-6.01, -1.05, 31.55], [-8.01, -2.31, 6.85], [-0.0, 2.31, 7.2], [-0.0, -0.0, 9.12], [-8.01, -2.31, 10.89], [0.0, 2.31, 11.58], [-8.01, -2.31, 13.39], [0.0, 2.31, 14.1], [0.0, 0.0, 15.88], [-8.01, -2.31, 17.67], [0.0, 2.31, 18.37], [-8.01, -2.31, 20.18], [0.0, 2.31, 20.89], [0.0, 0.0, 22.67], [-8.01, -2.31, 24.46], [0.0, 2.31, 25.16], [-8.01, -2.31, 26.97], [-0.01, 2.31, 27.68], [-9.99, 3.46, 29.48], [-7.91, -2.37, 31.25], [-9.8, -1.16, 31.99], [-0.0, 4.62, 6.85], [-2.0, 5.78, 7.2], [-2.0, 3.47, 9.12], [-0.0, 4.62, 10.89], [-2.0, 5.78, 11.58], [0.0, 4.62, 13.39], [-2.0, 5.78, 14.1], [-2.0, 3.47, 15.88], [0.0, 4.62, 17.67], [-2.0, 5.78, 18.37], [0.0, 4.62, 20.18], [-2.0, 5.78, 20.89], [-2.0, 3.47, 22.67], [0.0, 4.62, 24.46], [-2.0, 5.78, 25.16], [0.0, 4.62, 26.97], [-2.0, 5.77, 27.68], [-2.03, 3.46, 29.48], [-0.08, 4.62, 31.32], [-2.22, 5.77, 32.0], [-6.01, 4.04, 44.35], [-3.51, 2.31, 44.29], [-3.51, 4.04, 41.81], [-6.01, 2.31, 41.87], [-6.01, 4.04, 39.3], [-3.51, 2.31, 39.3], [-3.48, 4.06, 36.84], [-6.01, 2.47, 36.49], [-6.0, 3.94, 33.67], [-3.6, 2.41, 34.58], [-1.01, 4.04, 44.35], [-8.52, -1.16, 44.29], [-8.52, 0.57, 41.81], [-1.0, 2.31, 41.87], [-1.01, 4.04, 39.3], [-8.52, -1.16, 39.3], [-8.45, 0.54, 36.82], [-1.04, 2.34, 36.66], [-0.8, 4.14, 34.09], [-8.57, -1.3, 34.32], [-6.01, 0.57, 44.35], [-3.51, -1.16, 44.29], [-3.51, 0.57, 41.81], [-6.01, -1.16, 41.87], [-6.01, 0.57, 39.3], [-3.51, -1.16, 39.3], [-3.56, 0.54, 36.83], [-6.01, -1.33, 36.53], [-5.99, 0.62, 34.12], [-3.42, 5.65, 34.35], [-1.01, 0.57, 44.35], [-8.52, 2.31, 44.29], [-8.52, -2.89, 41.81], [-1.0, 5.78, 41.87], [-1.01, 0.57, 39.3], [-8.52, 2.31, 39.3], [-8.55, -2.87, 36.83], [-0.98, 5.78, 36.66], [-1.18, 0.68, 34.1], [-8.39, 2.42, 34.58]], "relaxed_positions_A": [[-6.01, 1.16, 6.85], [-8.01, 2.31, 7.2], [-8.01, -0.0, 9.12], [-6.01, 1.16, 10.89], [-8.01, 2.31, 11.58], [-6.01, 1.16, 13.39], [-8.01, 2.31, 14.1], [-8.01, 0.0, 15.88], [-6.01, 1.16, 17.67], [-8.01, 2.31, 18.37], [-6.01, 1.16, 20.18], [-8.01, 2.31, 20.89], [-8.01, 0.0, 22.67], [-6.01, 1.16, 24.46], [-8.01, 2.31, 25.16], [-6.01, 1.16, 26.97], [-8.01, 2.31, 27.67], [-8.04, 0.01, 29.45], [-6.0, 1.25, 31.33], [-8.13, 2.24, 32.12], [-2.0, 1.16, 6.85], [-4.01, 2.31, 7.2], [-4.0, -0.0, 9.12], [-2.0, 1.16, 10.89], [-4.0, 2.31, 11.58], [-2.0, 1.16, 13.39], [-4.0, 2.31, 14.1], [-4.0, 0.0, 15.88], [-2.0, 1.16, 17.67], [-4.0, 2.31, 18.37], [-2.0, 1.16, 20.18], [-4.0, 2.31, 20.89], [-4.0, 0.0, 22.67], [-2.0, 1.16, 24.46], [-4.0, 2.31, 25.16], [-2.0, 1.16, 26.97], [-4.0, 2.31, 27.67], [-3.97, 0.01, 29.45], [-1.92, 1.13, 31.32], [-3.87, 2.24, 32.13], [-4.01, 4.62, 6.85], [-6.01, -1.16, 7.2], [-6.01, 3.47, 9.12], [-4.0, 4.62, 10.89], [-6.01, -1.16, 11.58], [-4.0, 4.62, 13.39], [-6.01, -1.16, 14.1], [-6.01, 3.47, 15.88], [-4.0, 4.62, 17.67], [-6.01, -1.16, 18.37], [-4.0, 4.62, 20.18], [-6.01, -1.16, 20.89], [-6.01, 3.47, 22.67], [-4.0, 4.62, 24.46], [-6.01, -1.16, 25.16], [-4.0, 4.62, 26.97], [-6.01, -1.15, 27.67], [-6.01, 3.46, 29.42], [-4.09, 4.57, 31.28], [-6.01, -1.04, 31.66], [-8.01, -2.31, 6.85], [-0.0, 2.31, 7.2], [-0.0, -0.0, 9.12], [-8.01, -2.31, 10.89], [0.0, 2.31, 11.58], [-8.01, -2.31, 13.39], [0.0, 2.31, 14.1], [0.0, 0.0, 15.88], [-8.01, -2.31, 17.67], [0.0, 2.31, 18.37], [-8.01, -2.31, 20.18], [0.0, 2.31, 20.89], [0.0, 0.0, 22.67], [-8.01, -2.31, 24.46], [0.0, 2.31, 25.16], [-8.01, -2.31, 26.97], [-0.0, 2.31, 27.68], [-9.99, 3.46, 29.48], [-7.92, -2.37, 31.28], [-9.85, -1.18, 31.97], [-0.0, 4.62, 6.85], [-2.0, 5.78, 7.2], [-2.0, 3.47, 9.12], [-0.0, 4.62, 10.89], [-2.0, 5.78, 11.58], [0.0, 4.62, 13.39], [-2.0, 5.78, 14.1], [-2.0, 3.47, 15.88], [0.0, 4.62, 17.67], [-2.0, 5.78, 18.37], [0.0, 4.62, 20.18], [-2.0, 5.78, 20.89], [-2.0, 3.47, 22.67], [0.0, 4.62, 24.46], [-2.0, 5.78, 25.16], [0.0, 4.62, 26.97], [-2.0, 5.78, 27.68], [-2.02, 3.46, 29.48], [-0.08, 4.6, 31.31], [-2.16, 5.75, 31.98], [-6.01, 4.07, 44.38], [-3.51, 2.33, 44.31], [-3.51, 4.07, 41.83], [-6.0, 2.34, 41.9], [-6.01, 4.07, 39.32], [-3.51, 2.34, 39.32], [-3.46, 4.12, 36.87], [-6.01, 2.58, 36.49], [-6.0, 3.89, 33.65], [-3.57, 2.5, 34.6], [-1.0, 4.07, 44.38], [-8.51, -1.13, 44.31], [-8.51, 0.6, 41.83], [-1.0, 2.34, 41.9], [-1.0, 4.07, 39.32], [-8.51, -1.13, 39.32], [-8.44, 0.55, 36.83], [-1.07, 2.36, 36.66], [-0.74, 4.16, 34.11], [-8.57, -1.43, 34.24], [-6.01, 0.6, 44.38], [-3.51, -1.13, 44.31], [-3.51, 0.6, 41.83], [-6.0, -1.13, 41.9], [-6.01, 0.6, 39.32], [-3.51, -1.13, 39.32], [-3.57, 0.55, 36.83], [-6.01, -1.37, 36.54], [-6.0, 0.66, 34.16], [-3.42, 5.52, 34.26], [-1.0, 0.6, 44.38], [-8.51, 2.33, 44.31], [-8.51, -2.86, 41.83], [-1.0, 5.81, 41.9], [-1.0, 0.6, 39.32], [-8.51, 2.34, 39.32], [-8.56, -2.81, 36.86], [-0.94, 5.81, 36.67], [-1.25, 0.69, 34.11], [-8.43, 2.51, 34.6]], "largest_force_eV_per_A": 0.047}, "run_times": ["structure search with the learned potential PET-MAD and D3 (140 atoms): 223 s on 16 vCPUs (AMD EPYC).", "r²SCAN+rVV10 potentials and edges of a bulk crystal in our DFT code (5 atoms): 6 s on 16 vCPUs (AMD EPYC).", "HSE06 band edges of a bulk crystal in our DFT code (5 atoms): 8 s on 16 vCPUs (AMD EPYC).", "r²SCAN+rVV10 relaxation of a slab in our DFT code, 3 runs (40 to 140 atoms): 48 to 799 s each on 16 vCPUs (AMD EPYC, Intel Xeon).", "r²SCAN+rVV10 single point of a slab in our DFT code (140 atoms): 215 s on 60 vCPUs (AMD EPYC).", "r²SCAN+rVV10 single point of a slab in our DFT code, 2 runs (40 to 100 atoms): 46 to 340 s each on 16 vCPUs (AMD EPYC, Intel Xeon)."]}